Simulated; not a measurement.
{"material": "P4/nmm CaHI(001) on Fdd2 Au₂O₃(110)", "family": "junctions of semiconductors and insulators", "design": {"substrate": "Au2O3", "film": "CaHI", "fit": 1}, "method": "One abrupt interface between two stoichiometric slabs in vacuum, at 0 K, with the film strained to the substrate. Indices are on the axes of each space group's standard setting. Each crystal was relaxed beforehand in r²SCAN+rVV10 in VASP. The learned potential PET-MAD ranked its faces and endings, and with D3 chose the arrangement, and but for magnetic metals and some other magnets set the film's thinning and inner displacements and each slab's far face, which DFT holds as they are. r²SCAN+rVV10 in our DFT code (PAW, 480 eV, dipole correction) relaxed up to 6 Å on each side of the interface, and the same atoms of each slab alone, for up to three pairs of endings. The values are those of the pair with the highest work of separation less the cost of its two cuts, which is the potential's less what the bare slabs gain in DFT. Band edges are those of the unstrained bulk crystals in HSE06, plus any spin–orbit shift from r²SCAN in VASP, lined up by the atoms' potentials in each slab's middle, and followed to the interface along any field there.", "check_against_measurements": {"summary": "The valence offsets were compared with published measurements on 103 pairs, whatever face was measured, and the conduction offsets on 40, many of them derived from measured gaps. They were 0.91 and 0.93 eV off (root mean square). Half of the valence offsets were within 0.38 eV, but 19 missed by over 1 eV, and the worst by 3.9 eV. Sorted afterwards, those with a face that is said to be made neutral by a partly filled plane, or with a warning of a field, did no better than predicting no change, and those with a gap of over 6 eV were about 1.2 eV off. The work and the dipole are unchecked. About a fifth of the library was added after this comparison: most of its magnets, ordered alloys and semimetals, every crystal of over 24 atoms, and those with Pr, Nd or a noble gas.", "properties": {"valence offset": {"bar": "missed, with a mean error in a change of 0.92 eV, against a bar of 0.35 and 1.76 for predicting no change", "least_change_taken_as_resolved": "0.95 eV"}, "conduction offset": {"bar": "missed, with a mean error in a change of 0.70 eV, against a bar of 0.35 and 1.42 for predicting no change", "least_change_taken_as_resolved": "0.95 eV"}}}, "known_limit": "Our DFT code often warns that a k-mesh, which is shifted off Γ, lacks the crystal's symmetry. For 107 bulk crystals with that warning, the HSE06 gaps were within 0.1 eV of VASP's. Its effect on the slabs is untested.", "warnings": ["Nothing tests how far the two crystals would react in time, or whether this interface could be grown. Other faces, endings or oxygen contents can give very different values."], "caution": "Some of these results are doubtful; see the notes after them.", "substrate": {"formula": "Au2O3", "space_group": "Fdd2", "lattice_lengths_A": [10.542, 12.862, 3.847], "face": "(110)", "cells_in_the_ending": 1, "outer_planes_before_relaxing": "O, Au at 0.7 Å, AuO₂ at 1.4 Å, AuO₂ at 2.7 Å (the cut goes through a plane of O₂, and leaves it partly filled, with O)", "on_the_relaxed_bare_face": "each element's outermost atom lies at a depth of 0.0 Å for O and 0.4 Å for Au", "hse06_gap_eV": 2.5, "r2scan_rvv10_gap_without_spin_orbit_coupling_eV": 1.28, "spin_orbit_coupling_included": true, "bare_ionisation_energy_eV": 7.27, "bare_electron_affinity_eV": 4.77}, "film": {"formula": "CaHI", "space_group": "P4/nmm", "lattice_lengths_A": [4.012, 4.012, 8.758], "face": "(001)", "cells_in_the_ending": 1, "outer_planes_before_relaxing": "I, Ca at 1.6 Å, H₂ at 2.8 Å", "on_the_relaxed_bare_face": "each element's outermost atom lies at a depth of 0.0 Å for I, 1.6 Å for Ca and 2.8 Å for H", "note": "The lattice lengths are the unstrained crystal's, and the bare levels the strained film's.", "hse06_gap_eV": 3.91, "r2scan_rvv10_gap_without_spin_orbit_coupling_eV": 3.6, "spin_orbit_coupling_included": true, "bare_ionisation_energy_eV": 6.62, "bare_electron_affinity_eV": 2.7}, "fit": "2 cells of CaHI(001) on 1 of Au₂O₃(110), with [100] along [001], in 32.0 Å² and 96 atoms; the film is strained by +3.6% and −4.1% in the plane and +0.4% along its normal", "values": {"valence_offset_eV": 0.57, "conduction_offset_eV": 1.99, "work_of_separation_J_per_m2": 0.85, "shortest_distance_across_A": 2.3, "interface_dipole_eV": -0.08, "alignment": "staggered (type II), with the lower conduction edge in Au₂O₃ and the higher valence edge in CaHI"}, "standard_errors": {}, "definitions": {"valence_offset_eV": "The film's valence edge less the substrate's.", "conduction_offset_eV": "The film's conduction edge less the substrate's.", "work_of_separation_J_per_m2": "The energy to part the interface into two relaxed slabs, with the film still strained.", "shortest_distance_across_A": "The shortest distance between an atom of the substrate and one of the film.", "interface_dipole_eV": "How far joining raises the film's levels against the substrate's, from where a common vacuum level puts them."}, "search": ["the learned potential PET-MAD, with D3's dispersion, relaxed 32 placings, and has a work of separation of 0.92 J/m² for this one", "Au₂O₃ ends, before relaxing and in one cell of its face, in O, Au at 0.7 Å, AuO₂ at 1.4 Å, AuO₂ at 2.7 Å (the cut goes through a plane of O₂, and leaves it partly filled, with O)", "CaHI ends, before relaxing and in one cell of its face, in I, Ca at 1.6 Å, H₂ at 2.8 Å"], "other_endings": [], "bonding": "shortest distance across 2.30 Å (Ca–O, the film's atom first); contacts within 1.17 times their covalent radii and 0.7 Å of both atoms' shortest: Ca–O 3.1 per nm² at 2.30 Å, I–Au 3.1 per nm² at 2.61 Å", "structure": {"cell_A": [[3.847, 0.0, 0.0], [0.0, 8.315, 0.0], [0.0, 0.0, 64.0]], "symbols": "O Au O Au O O Au O Au O O Au O Au O O Au O Au O O Au O Au O O Au O Au O O Au O Au O O Au O Au O O Au O Au O O Au O Au O O Au O Au O O Au O Au O I Ca H H Ca I I Ca H H Ca I I Ca H H Ca I I Ca H H Ca I I Ca H H Ca I I Ca H H Ca I", "substrate_atoms": 60, "positions_from_the_learned_potential_A": [[0.17, 3.61, 7.52], [0.32, 5.36, 8.42], [3.36, 1.01, 8.66], [2.75, 2.86, 8.84], [2.24, 5.01, 8.88], [0.48, 6.81, 9.9], [0.86, 0.48, 10.02], [1.38, 2.39, 10.28], [1.89, 5.62, 10.84], [2.16, 0.02, 11.47], [3.13, 4.24, 11.48], [1.9, 2.88, 12.19], [1.44, 6.02, 12.74], [0.94, 7.96, 12.95], [0.48, 1.62, 13.01], [2.41, 3.5, 14.06], [2.86, 5.48, 14.12], [3.37, 7.42, 14.36], [3.83, 2.24, 14.86], [0.26, 5.05, 15.58], [1.22, 0.89, 15.58], [3.83, 7.87, 16.29], [3.37, 2.68, 16.79], [2.86, 4.62, 17.03], [2.41, 6.6, 17.09], [0.48, 0.16, 18.14], [0.94, 2.14, 18.2], [1.44, 4.08, 18.43], [1.9, 7.21, 18.94], [2.18, 1.71, 19.65], [3.15, 5.87, 19.65], [1.9, 4.52, 20.36], [1.44, 7.66, 20.87], [0.94, 1.28, 21.11], [0.48, 3.26, 21.17], [2.41, 5.14, 22.21], [2.86, 7.12, 22.27], [3.37, 0.74, 22.51], [3.83, 3.87, 23.02], [0.26, 6.68, 23.73], [1.22, 2.53, 23.73], [3.83, 1.18, 24.44], [3.37, 4.32, 24.95], [2.86, 6.25, 25.18], [2.41, 8.23, 25.24], [0.47, 1.8, 26.28], [0.96, 3.78, 26.36], [1.45, 5.7, 26.6], [1.86, 0.52, 27.08], [2.24, 3.39, 27.79], [3.13, 7.51, 27.79], [1.96, 6.14, 28.54], [1.37, 0.98, 28.97], [1.0, 2.91, 29.27], [0.62, 4.87, 29.49], [2.52, 6.76, 30.34], [3.1, 0.39, 30.34], [3.53, 2.29, 30.59], [0.09, 5.63, 31.31], [1.43, 4.69, 32.35], [1.35, 4.71, 56.48], [3.27, 2.63, 54.89], [3.27, 4.71, 53.68], [1.35, 2.63, 53.66], [1.35, 4.72, 52.45], [3.27, 2.64, 50.87], [1.35, 4.72, 47.68], [3.27, 2.64, 46.1], [3.27, 4.71, 44.89], [1.35, 2.64, 44.87], [1.35, 4.72, 43.66], [3.27, 2.64, 42.08], [1.35, 4.72, 38.89], [3.26, 2.7, 37.28], [3.27, 4.73, 36.02], [1.34, 2.62, 36.18], [1.35, 4.62, 34.56], [3.25, 2.41, 33.51], [1.35, 0.56, 56.48], [3.27, 6.79, 54.89], [3.27, 0.56, 53.68], [1.35, 6.79, 53.66], [1.35, 0.56, 52.45], [3.27, 6.79, 50.87], [1.35, 0.56, 47.68], [3.27, 6.79, 46.1], [3.27, 0.56, 44.89], [1.35, 6.79, 44.87], [1.35, 0.56, 43.66], [3.27, 6.79, 42.08], [1.35, 0.56, 38.89], [3.28, 6.73, 37.29], [3.26, 0.51, 36.25], [1.36, 6.83, 36.1], [1.34, 0.62, 35.13], [3.3, 6.98, 33.47]], "relaxed_positions_A": [[0.17, 3.61, 7.52], [0.32, 5.36, 8.42], [3.36, 1.01, 8.66], [2.75, 2.86, 8.84], [2.24, 5.01, 8.88], [0.48, 6.81, 9.9], [0.86, 0.48, 10.02], [1.38, 2.39, 10.28], [1.89, 5.62, 10.84], [2.16, 0.02, 11.47], [3.13, 4.24, 11.48], [1.9, 2.88, 12.19], [1.44, 6.02, 12.74], [0.94, 7.96, 12.95], [0.48, 1.62, 13.01], [2.41, 3.5, 14.06], [2.86, 5.48, 14.12], [3.37, 7.42, 14.36], [3.83, 2.24, 14.86], [0.26, 5.05, 15.58], [1.22, 0.89, 15.58], [3.83, 7.87, 16.29], [3.37, 2.68, 16.79], [2.86, 4.62, 17.03], [2.41, 6.6, 17.09], [0.48, 0.16, 18.14], [0.94, 2.14, 18.2], [1.44, 4.08, 18.43], [1.9, 7.21, 18.94], [2.18, 1.71, 19.65], [3.15, 5.87, 19.65], [1.9, 4.52, 20.36], [1.44, 7.66, 20.87], [0.94, 1.28, 21.11], [0.48, 3.26, 21.17], [2.41, 5.14, 22.21], [2.86, 7.12, 22.27], [3.37, 0.74, 22.51], [3.83, 3.87, 23.02], [0.26, 6.68, 23.73], [1.22, 2.53, 23.73], [3.83, 1.18, 24.44], [3.37, 4.32, 24.95], [2.86, 6.25, 25.18], [2.41, 8.23, 25.24], [0.49, 1.79, 26.28], [0.95, 3.77, 26.35], [1.46, 5.7, 26.6], [1.89, 0.52, 27.08], [2.23, 3.35, 27.77], [3.14, 7.5, 27.78], [1.95, 6.12, 28.52], [1.41, 0.96, 28.97], [1.05, 2.9, 29.28], [0.63, 4.85, 29.48], [2.47, 6.78, 30.32], [3.06, 0.43, 30.32], [3.66, 2.26, 30.67], [0.06, 5.68, 31.29], [1.37, 4.75, 32.35], [1.33, 4.76, 56.53], [3.25, 2.68, 54.94], [3.25, 4.76, 53.72], [1.32, 2.68, 53.71], [1.33, 4.76, 52.49], [3.25, 2.68, 50.92], [1.33, 4.76, 47.72], [3.25, 2.68, 46.15], [3.25, 4.76, 44.94], [1.33, 2.68, 44.92], [1.33, 4.76, 43.7], [3.25, 2.68, 42.13], [1.33, 4.76, 38.93], [3.24, 2.75, 37.35], [3.25, 4.8, 36.04], [1.31, 2.7, 36.21], [1.31, 4.7, 34.65], [3.21, 2.5, 33.56], [1.33, 0.6, 56.53], [3.25, 6.83, 54.94], [3.25, 0.6, 53.72], [1.32, 6.84, 53.71], [1.33, 0.6, 52.49], [3.25, 6.84, 50.92], [1.33, 0.6, 47.72], [3.25, 6.84, 46.15], [3.25, 0.6, 44.94], [1.33, 6.84, 44.92], [1.33, 0.6, 43.7], [3.25, 6.84, 42.13], [1.33, 0.6, 38.93], [3.26, 6.77, 37.36], [3.24, 0.52, 36.24], [1.35, 6.84, 36.09], [1.31, 0.68, 35.17], [3.28, 7.06, 33.41]], "largest_force_eV_per_A": 0.049}, "notes_on_the_results": {"warnings": ["Alone, the slab of Au₂O₃ has states deep in its gap, as a face that isn't fully reconstructed does. Its bare levels, the dipole and the work may therefore be far from a real surface's, and so may the line-up where the crystals hardly bond.", "The joined cell has next to no gap in r²SCAN, so the offsets depend on how the states there are filled."]}, "run_times": ["structure search with the learned potential PET-MAD and D3 (96 atoms): 139 s on 16 vCPUs (AMD EPYC).", "r²SCAN+rVV10 potentials and edges of a bulk crystal in our DFT code, 2 runs (6 to 10 atoms): 4 to 10 s each on 16 vCPUs (AMD EPYC).", "HSE06 band edges of a bulk crystal in our DFT code, 2 runs (6 to 10 atoms): 10 to 13 s each on 16 vCPUs (AMD EPYC).", "r²SCAN+rVV10 relaxation of a slab in our DFT code, 3 runs (36 to 96 atoms): 18 to 224 s each on 16 vCPUs (Intel Xeon).", "r²SCAN+rVV10 single point of a slab in our DFT code, 3 runs (36 to 96 atoms): 50 to 281 s each on 16 vCPUs (Intel Xeon)."]}